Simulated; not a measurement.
{"material": "P-31c Ti₆O(0001) on P-3m1 SnS₂(0001)", "family": "metals on semiconductors and insulators", "design": {"substrate": "SnS2", "film": "Ti6O", "fit": 1}, "method": "One abrupt interface between two stoichiometric slabs in vacuum, at 0 K, with the film strained to the substrate. Indices are on the axes of each space group's standard setting. Each crystal was relaxed beforehand in r²SCAN+rVV10 in VASP. The learned potential PET-MAD ranked its faces and endings, and with D3 chose the arrangement, and but for magnetic metals and some other magnets set the film's thinning and inner displacements and each slab's far face, which DFT holds as they are. r²SCAN+rVV10 in our DFT code (PAW, 480 eV, dipole correction) relaxed up to 6 Å on each side of the interface, and the same atoms of each slab alone, for up to three pairs of endings. The values are those of the pair with the highest work of separation less the cost of its two cuts, which is the potential's less what the bare slabs gain in DFT. Band edges are those of the unstrained bulk crystals in HSE06, plus any spin–orbit shift from r²SCAN in VASP, lined up by the atoms' potentials in each slab's middle, and followed to the interface along any field there.", "check_against_measurements": {"summary": "The barriers were compared with published measurements on 249 pairs, whatever face was measured and with a pair's two barriers related by its measured gap, and were 0.45 eV off for electrons and 0.53 for holes (root mean square), with the largest misses on wide gaps. Their differences between two substrates under one metal beat predicting none, though for electrons only narrowly without the gaps of over 5 eV, but those between two metals on one substrate didn't: they were 0.44 eV off against 0.38, though 70% of those measured at 0.2 eV or more had the right sign. The works were compared with those of 62 pairs, mostly from liquid drops on ceramics or glass and then raised by 28% (the median by which the solid metals' calculated surface energies exceed their liquids' measured surface tensions), and were 0.76 J/m² too high on average, most of all on nitrides, SiC and diamond, and their differences were worse than predicting none (1.04 against 0.54 J/m²). The dipole is unchecked. Where two metals' barriers were calculated to differ by 0.65 eV or more, the measured difference was typically a third of that, so a ranking of metals is the calculation's, and may not hold in real contacts. The 25 electron barriers that were calculated at 0.6 eV or less, with 1.5 eV or more for holes, were 0.5 eV too low on average. About a fifth of the library was added after this comparison: most of its magnets, ordered alloys and semimetals, every crystal of over 24 atoms, and those with Pr, Nd or a noble gas. Eleven electron barriers with those metals, seven of them Cr's, were then 0.77 eV off, or 0.43 without Cr on BN, which was 2.2 eV too low. Three more were stopped unfinished.", "properties": {"electron barrier": {"bar": "missed, with an error in a change of substrate of 0.63 eV, against a bar of 0.40 and 1.31 for predicting no change", "least_change_taken_as_resolved": "0.65 eV"}, "hole barrier": {"bar": "missed, with an error in a change of substrate of 0.80 eV, against a bar of 0.40 and 1.71 for predicting no change", "least_change_taken_as_resolved": "0.8 eV"}}, "failed": {"a barrier's change between two metals on one substrate": "an error of 0.44 eV, against a bar of 0.40 and 0.38 for predicting no change", "work of separation": "an error in a change of 1.04 J/m², against a bar of 0.45 and 0.54 for predicting no change"}}, "known_limit": "Against measurements of liquid metals on crystals with a gap, this method's works of separation did worse than predicting no change. They are those of ideal, clean faces, and can be many times the measured ones, above all on diamond, SiC and nitrides.", "warnings": ["Nothing tests how far the two crystals would react in time, or whether this interface could be grown. Other faces, endings or oxygen contents can give very different values."], "caution": "Some of these results are doubtful; see the notes after them.", "substrate": {"formula": "SnS2", "space_group": "P-3m1", "lattice_lengths_A": [3.664, 3.664, 5.928], "face": "(0001)", "cells_in_the_ending": 1, "outer_planes_before_relaxing": "S, Sn at 1.5 Å, S at 2.9 Å", "on_the_relaxed_bare_face": "each element's outermost atom lies at a depth of 0.0 Å for S and 1.5 Å for Sn", "hse06_gap_eV": 2.28, "r2scan_rvv10_gap_without_spin_orbit_coupling_eV": 1.69, "spin_orbit_coupling_included": true, "bare_ionisation_energy_eV": 7.31, "bare_electron_affinity_eV": 5.03}, "film": {"formula": "Ti6O", "space_group": "P-31c", "lattice_lengths_A": [5.097, 5.097, 9.437], "face": "(0001)", "cells_in_the_ending": 1, "outer_planes_before_relaxing": "Ti₃, Ti₃ at 2.2 Å", "on_the_relaxed_bare_face": "each element's outermost atom lies at a depth of 0.0 Å for Ti and 3.8 Å for O", "note": "The lattice lengths are the unstrained crystal's, and the bare levels the strained film's.", "bare_work_function_eV": 4.55}, "fit": "4 cells of Ti₆O(0001) on 7 of SnS₂(0001), with [2-1-10] along [5-4-10], in 81.4 Å² and 168 atoms; the film is strained by −4.9% and −4.9% in the plane and +2.6% along its normal", "values": {"electron_barrier_eV": 0.58, "hole_barrier_eV": 1.7, "work_of_separation_J_per_m2": 3.97, "shortest_distance_across_A": 2.33, "interface_dipole_eV": -1.06}, "standard_errors": {}, "definitions": {"electron_barrier_eV": "The substrate's conduction edge less the Fermi level.", "hole_barrier_eV": "The Fermi level less the substrate's valence edge.", "work_of_separation_J_per_m2": "The energy to part the interface into two relaxed slabs, with the film still strained.", "shortest_distance_across_A": "The shortest distance between an atom of the substrate and one of the film.", "interface_dipole_eV": "How far joining raises the film's levels against the substrate's, from where a common vacuum level puts them."}, "search": ["the learned potential PET-MAD, with D3's dispersion, relaxed 48 placings of 2 pairs of endings, and has a work of separation of 4.27 J/m² for this one", "SnS₂ ends, before relaxing and in one cell of its face, in S, Sn at 1.5 Å, S at 2.9 Å", "Ti₆O ends, before relaxing and in one cell of its face, in Ti₃, Ti₃ at 2.2 Å"], "other_endings": [], "bonding": "shortest distance across 2.33 Å (Ti–S, the film's atom first); contacts within 1.17 times their covalent radii and 0.7 Å of both atoms' shortest: Ti–S 33.2 per nm² at 2.33–2.85 Å", "structure": {"cell_A": [[-1.832, 9.519, 0.0], [-7.328, -6.346, 0.0], [0.0, 0.0, 50.4]], "symbols": "S Sn S S Sn S S Sn S S Sn S S Sn S S Sn S S Sn S S Sn S S Sn S S Sn S S Sn S S Sn S S Sn S S Sn S S Sn S S Sn S S Sn S S Sn S S Sn S S Sn S S Sn S S Sn S S Sn S S Sn S S Sn S S Sn S S Sn S S Sn S O Ti Ti Ti Ti Ti Ti O Ti Ti Ti Ti Ti Ti O Ti Ti Ti Ti Ti Ti O Ti Ti Ti Ti Ti Ti O Ti Ti Ti Ti Ti Ti O Ti Ti Ti Ti Ti Ti O Ti Ti Ti Ti Ti Ti O Ti Ti Ti Ti Ti Ti O Ti Ti Ti Ti Ti Ti O Ti Ti Ti Ti Ti Ti O Ti Ti Ti Ti Ti Ti O Ti Ti Ti Ti Ti Ti", "substrate_atoms": 84, "positions_from_the_learned_potential_A": [[-3.66, -2.11, 6.76], [-5.49, -3.17, 8.22], [-5.5, -1.05, 9.69], [-3.66, -2.12, 12.68], [-5.5, -3.17, 14.15], [-5.5, -1.06, 15.61], [-3.66, -2.12, 18.61], [-5.5, -3.17, 20.07], [-5.5, -1.06, 21.54], [-3.64, -2.14, 24.36], [-5.33, -3.11, 26.05], [-5.47, -0.7, 29.05], [-5.49, 1.06, 6.76], [-7.33, 0.0, 8.22], [-7.33, 2.12, 9.69], [-5.5, 1.06, 12.68], [-7.33, 0.0, 14.15], [-7.33, 2.12, 15.61], [-5.5, 1.06, 18.61], [-7.33, 0.0, 20.07], [-7.33, 2.12, 21.54], [-5.55, 1.06, 24.32], [-7.23, 0.14, 26.06], [-8.2, 2.52, 29.01], [-1.83, 1.06, 6.76], [-3.66, 0.0, 8.22], [-3.66, 2.12, 9.69], [-1.83, 1.06, 12.68], [-3.66, 0.0, 14.15], [-3.66, 2.12, 15.61], [-1.83, 1.06, 18.61], [-3.66, 0.0, 20.07], [-3.66, 2.12, 21.54], [-1.84, 1.12, 24.36], [-3.69, 0.02, 25.75], [-3.42, 1.92, 29.01], [-3.66, 4.23, 6.76], [-5.49, 3.18, 8.22], [-5.5, 5.29, 9.69], [-3.66, 4.23, 12.68], [-5.5, 3.17, 14.15], [-5.5, 5.29, 15.61], [-3.66, 4.23, 18.61], [-5.5, 3.17, 20.07], [-5.5, 5.29, 21.54], [-3.65, 4.2, 24.8], [-5.56, 3.0, 26.04], [-5.4, 4.39, 28.99], [-7.33, 4.23, 6.76], [-7.33, -6.34, 8.22], [-7.33, -4.23, 9.69], [-7.33, 4.23, 12.68], [0.0, 0.0, 14.15], [-7.33, -4.23, 15.61], [-7.33, 4.23, 18.61], [0.0, 0.0, 20.07], [-7.33, -4.23, 21.54], [-7.34, 4.24, 24.65], [-0.14, 0.15, 26.05], [-6.59, -3.61, 29.04], [-7.33, -2.11, 6.76], [-1.83, 3.18, 8.22], [-1.83, 5.29, 9.69], [-7.33, -2.12, 12.68], [-1.83, 3.17, 14.15], [-1.83, 5.29, 15.61], [-7.33, -2.12, 18.61], [-1.83, 3.17, 20.07], [-1.83, 5.29, 21.54], [-7.32, -2.06, 24.77], [-1.77, 3.04, 26.07], [-1.82, 5.32, 28.04], [-1.83, 7.41, 6.76], [-3.66, 6.35, 8.22], [-1.83, -1.05, 9.69], [-1.83, 7.4, 12.68], [-3.66, 6.35, 14.15], [-1.83, -1.06, 15.61], [-1.83, 7.4, 18.61], [-3.66, 6.35, 20.07], [-1.83, -1.06, 21.54], [-1.9, 7.41, 24.79], [-3.84, 6.38, 26.07], [-2.17, -1.13, 29.01], [-3.96, 1.61, 43.64], [-2.75, 2.66, 42.58], [-3.66, 0.04, 42.58], [-5.47, 2.13, 42.58], [-7.01, 2.67, 40.3], [-6.09, 5.31, 40.3], [-4.27, 3.2, 40.3], [-5.79, 3.72, 39.05], [-5.49, 2.14, 37.79], [-4.57, 4.78, 37.79], [-7.31, 4.25, 37.79], [-4.26, 3.2, 35.51], [-5.19, 0.53, 35.49], [-2.45, 1.1, 35.5], [-3.96, 1.62, 34.26], [-2.75, 2.67, 32.95], [-3.73, 0.02, 33.03], [-5.45, 2.26, 33.1], [-6.68, 2.84, 30.74], [-4.59, -3.95, 30.71], [-4.01, 3.48, 30.67], [-4.88, 6.37, 43.64], [-3.67, 7.42, 42.58], [-4.57, 4.8, 42.58], [-4.56, -2.63, 42.58], [-6.09, -2.09, 40.3], [-5.18, 0.55, 40.3], [-3.35, -1.56, 40.3], [-4.88, -1.04, 39.05], [-4.57, -2.62, 37.79], [-3.66, 0.02, 37.79], [-6.4, -0.51, 37.79], [-3.3, -1.58, 35.48], [-6.06, 5.29, 35.48], [-3.32, 5.82, 35.43], [-4.87, 6.36, 34.21], [-3.72, 7.39, 32.9], [-4.63, 4.84, 32.9], [-4.72, -2.57, 33.09], [-6.53, -1.96, 30.75], [-5.05, 0.88, 30.72], [-3.71, -1.56, 30.72], [-7.62, -1.56, 43.64], [-6.41, -0.52, 42.58], [-7.32, -3.13, 42.58], [-1.81, 5.3, 42.58], [-3.35, 5.84, 40.3], [-2.43, 8.48, 40.3], [-7.93, 0.02, 40.3], [-2.13, 6.9, 39.05], [-1.83, 5.31, 37.79], [-8.23, 1.6, 37.79], [-3.65, 7.43, 37.79], [-7.94, 0.01, 35.43], [-1.51, 3.74, 35.43], [-6.09, -2.1, 35.51], [-7.58, -1.58, 34.24], [-6.56, -0.43, 32.92], [-7.5, -3.13, 32.93], [-1.94, 5.34, 31.69], [-3.67, 6.0, 29.34], [-2.36, 8.11, 30.68], [-7.68, 0.22, 29.41], [-8.54, 3.2, 43.64], [-7.33, 4.24, 42.58], [-8.24, 1.63, 42.58], [-0.89, 0.54, 42.58], [-2.43, 1.08, 40.3], [-1.51, 3.72, 40.3], [-7.02, -4.74, 40.3], [-1.21, 2.14, 39.05], [-0.91, 0.55, 37.79], [-7.32, -3.16, 37.79], [-2.73, 2.67, 37.79], [-7.01, -4.72, 35.49], [-2.43, 8.48, 35.51], [-7.04, 2.66, 35.5], [-8.55, 3.19, 34.26], [-7.39, 4.31, 33.03], [-8.23, 1.61, 32.95], [-0.96, 0.41, 33.09], [-2.3, 0.79, 30.73], [-1.53, 3.4, 29.39], [-7.12, -5.1, 30.72]], "relaxed_positions_A": [[-3.66, -2.11, 6.76], [-5.49, -3.17, 8.22], [-5.5, -1.05, 9.69], [-3.66, -2.12, 12.68], [-5.5, -3.17, 14.15], [-5.5, -1.06, 15.61], [-3.66, -2.12, 18.61], [-5.5, -3.17, 20.07], [-5.5, -1.06, 21.54], [-3.63, -2.15, 24.34], [-5.35, -3.14, 26.01], [-5.45, -0.68, 29.11], [-5.49, 1.06, 6.76], [-7.33, 0.0, 8.22], [-7.33, 2.12, 9.69], [-5.5, 1.06, 12.68], [-7.33, 0.0, 14.15], [-7.33, 2.12, 15.61], [-5.5, 1.06, 18.61], [-7.33, 0.0, 20.07], [-7.33, 2.12, 21.54], [-5.54, 1.05, 24.28], [-7.2, 0.1, 26.04], [-8.12, 2.46, 28.97], [-1.83, 1.06, 6.76], [-3.66, 0.0, 8.22], [-3.66, 2.12, 9.69], [-1.83, 1.06, 12.68], [-3.66, 0.0, 14.15], [-3.66, 2.12, 15.61], [-1.83, 1.06, 18.61], [-3.66, 0.0, 20.07], [-3.66, 2.12, 21.54], [-1.84, 1.09, 24.28], [-3.68, 0.02, 25.71], [-3.38, 1.92, 29.03], [-3.66, 4.23, 6.76], [-5.49, 3.18, 8.22], [-5.5, 5.29, 9.69], [-3.66, 4.23, 12.68], [-5.5, 3.17, 14.15], [-5.5, 5.29, 15.61], [-3.66, 4.23, 18.61], [-5.5, 3.17, 20.07], [-5.5, 5.29, 21.54], [-3.65, 4.21, 24.77], [-5.57, 2.99, 26.01], [-5.43, 4.45, 28.97], [-7.33, 4.23, 6.76], [-7.33, -6.34, 8.22], [-7.33, -4.23, 9.69], [-7.33, 4.23, 12.68], [0.0, 0.0, 14.15], [-7.33, -4.23, 15.61], [-7.33, 4.23, 18.61], [0.0, 0.0, 20.07], [-7.33, -4.23, 21.54], [-7.34, 4.23, 24.6], [-0.14, 0.15, 26.01], [-6.61, -3.67, 29.11], [-7.33, -2.11, 6.76], [-1.83, 3.18, 8.22], [-1.83, 5.29, 9.69], [-7.33, -2.12, 12.68], [-1.83, 3.17, 14.15], [-1.83, 5.29, 15.61], [-7.33, -2.12, 18.61], [-1.83, 3.17, 20.07], [-1.83, 5.29, 21.54], [-7.33, -2.08, 24.72], [-1.79, 3.0, 26.03], [-1.8, 5.26, 28.01], [-1.83, 7.41, 6.76], [-3.66, 6.35, 8.22], [-1.83, -1.05, 9.69], [-1.83, 7.4, 12.68], [-3.66, 6.35, 14.15], [-1.83, -1.06, 15.61], [-1.83, 7.4, 18.61], [-3.66, 6.35, 20.07], [-1.83, -1.06, 21.54], [-1.88, 7.39, 24.79], [-3.83, 6.39, 26.07], [-2.2, -1.15, 29.01], [-3.96, 1.62, 43.72], [-2.75, 2.67, 42.66], [-3.66, 0.06, 42.67], [-5.48, 2.14, 42.67], [-7.01, 2.68, 40.38], [-6.09, 5.32, 40.38], [-4.27, 3.21, 40.38], [-5.79, 3.74, 39.13], [-5.49, 2.15, 37.87], [-4.57, 4.79, 37.87], [-7.31, 4.27, 37.87], [-4.27, 3.21, 35.58], [-5.18, 0.56, 35.57], [-2.45, 1.12, 35.58], [-3.95, 1.64, 34.32], [-2.75, 2.67, 32.91], [-3.72, 0.04, 33.09], [-5.44, 2.28, 33.12], [-6.7, 2.84, 30.77], [-4.59, -3.98, 30.78], [-4.04, 3.5, 30.67], [-4.88, 6.38, 43.72], [-3.67, 7.43, 42.66], [-4.57, 4.81, 42.67], [-4.56, -2.61, 42.67], [-6.1, -2.08, 40.38], [-5.18, 0.56, 40.38], [-3.36, -1.55, 40.38], [-4.88, -1.02, 39.13], [-4.58, -2.6, 37.87], [-3.66, 0.03, 37.87], [-6.4, -0.49, 37.87], [-3.32, -1.56, 35.57], [-6.07, 5.32, 35.57], [-3.34, 5.84, 35.52], [-4.87, 6.38, 34.27], [-3.71, 7.4, 32.94], [-4.63, 4.86, 32.95], [-4.7, -2.56, 33.14], [-6.52, -1.98, 30.81], [-5.03, 0.87, 30.84], [-3.71, -1.55, 30.79], [-7.63, -1.55, 43.72], [-6.42, -0.5, 42.66], [-7.32, -3.12, 42.67], [-1.81, 5.32, 42.67], [-3.35, 5.86, 40.38], [-2.43, 8.49, 40.38], [-7.94, 0.04, 40.38], [-2.13, 6.91, 39.13], [-1.83, 5.33, 37.87], [-8.24, 1.62, 37.87], [-3.65, 7.44, 37.87], [-7.93, 0.03, 35.52], [-1.53, 3.76, 35.52], [-6.1, -2.08, 35.59], [-7.59, -1.56, 34.32], [-6.57, -0.41, 32.98], [-7.5, -3.11, 33.01], [-1.92, 5.35, 31.64], [-3.62, 6.0, 29.29], [-2.35, 8.12, 30.66], [-7.69, 0.15, 29.43], [-8.54, 3.21, 43.72], [-7.33, 4.26, 42.66], [-8.24, 1.64, 42.67], [-0.9, 0.56, 42.67], [-2.43, 1.1, 40.38], [-1.51, 3.73, 40.38], [-7.02, -4.72, 40.38], [-1.21, 2.15, 39.13], [-0.91, 0.57, 37.87], [-7.32, -3.14, 37.87], [-2.73, 2.68, 37.87], [-7.01, -4.72, 35.58], [-2.44, 8.49, 35.59], [-7.04, 2.66, 35.58], [-8.55, 3.19, 34.33], [-7.38, 4.31, 33.11], [-8.23, 1.65, 32.93], [-0.96, 0.42, 33.13], [-2.3, 0.77, 30.77], [-1.52, 3.43, 29.49], [-7.1, -5.11, 30.88]], "largest_force_eV_per_A": 0.062}, "notes_on_the_results": {"warnings": ["The joined cell has rearranged, moving an atom of S in SnS₂ by 1.9 Å and an atom of Ti in Ti₆O by 1.5 Å, and another search could end elsewhere.", "The crystals have begun to react or mix, and the values include that. These atoms have lost at least half of their shortest bonds to their own crystal, and are bonded to the other: 6 S of SnS₂ (from Sn to Ti)."]}, "run_times": ["structure search with the learned potential PET-MAD and D3 (168 atoms): 412 s on 16 vCPUs (AMD EPYC).", "r²SCAN+rVV10 potentials and edges of a bulk crystal in our DFT code (3 atoms): 4 s on 16 vCPUs (AMD EPYC).", "HSE06 band edges of a bulk crystal in our DFT code (3 atoms): 7 s on 16 vCPUs (Intel Xeon).", "r²SCAN+rVV10 relaxation of a slab in our DFT code, 3 runs (84 to 168 atoms): 20 to 517 s each on 16 vCPUs (AMD EPYC, Intel Xeon).", "r²SCAN+rVV10 single point of a slab in our DFT code (168 atoms): 465 s on 60 vCPUs (Intel Xeon).", "r²SCAN+rVV10 single point of a slab in our DFT code, 2 runs (84 atoms): 55 to 164 s each on 16 vCPUs (Intel Xeon)."]}